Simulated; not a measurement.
{"formula": "CaY2F8", "space_group": "C2/m", "property": "phonon spectrum", "method": {"name": "harmonic phonons by finite displacements in r²SCAN", "program": "Our DFT code for the forces and phonopy 4.13 for the interpolation, with our own scripts for the force constants and sums", "known_error": "In our tests of r²SCAN, 11 of 136 crystals with a measured structure had an imaginary mode, and in 7 crystals whose lowest mode was at 20i to 73i cm⁻¹, VASP's lay within 9 cm⁻¹ of it."}, "notes": ["The force constants are from frozen waves at 9 distinct wavevectors, on a superlattice that is at least 13 Å across.", "The LO–TO splitting is from Born charges and ε∞ found by perturbation theory in our DFT code with r²SCAN.", "The optical frequencies at Γ are without the shift of the longitudinal modes.", "The zone's boundary is listed only where a wave doubles the cell.", "The dispersion's lines are in the reciprocal axes of the conventional cell, and run from Γ up to the wave that doubles the primitive cell. A point with * is interpolated, which is least sure for the lowest branches, and can make a real mode imaginary. At ζ = 0 the longitudinal modes have their shift for that direction.", "A negative frequency is an imaginary one.", "Wavevectors q are in the reciprocal axes of the conventional cell. After ≡ comes the shortest equivalent one.", "The remaining notes are on the crystal's structure and ground state.", "The gap of a halide in r²SCAN is typically 25 to 35% too narrow, by our tests."], "caution": "Some of these results are doubtful; see the notes after them.", "structure": {"cell": {"a": 6.805, "b": 10.029, "c": 4.189, "beta": 103.78}, "sites": [["Ca", "2a", 0, 0, 0], ["Y", "4h", 0, 0.3195, 0.5], ["F", "4g", 0, 0.2354, 0], ["F", "4i", 0.3676, 0, 0.1954], ["F", "8j", 0.1918, 0.1327, 0.5813]], "relaxed_in": "r²SCAN", "starting_structure": "a guess, made by putting other elements into another crystal's structure, and relaxing or resizing it with learned potentials"}, "values": {"has_imaginary_modes": true, "most_imaginary_frequency_cm-1": -117, "most_imaginary_at": "Γ", "highest_frequency_cm-1": 520, "optical_frequencies_at_gamma_cm-1": [-117, 94, 102, 132, 166, 166, 187, 199, 199, 202, 218, 251, 253, 272, 275, 285, 292, 306, 306, 309, 313, 333, 350, 356, 368, 398, 420, 421, 428, 466], "highest_longitudinal_frequency_at_gamma_cm-1": 520, "frequencies_at_zone_boundary_cm-1": {"q = (1, 0, 0) ≡ (0, 1, 0)": [-116, 27, 43, 64, 106, 116, 147, 157, 176, 182, 187, 195, 202, 222, 224, 232, 265, 280, 285, 294, 295, 305, 339, 344, 346, 346, 396, 403, 420, 422, 448, 449, 488], "q = (1/2, 1/2, 0)": [-113, 67, 68, 94, 110, 132, 136, 145, 147, 177, 186, 195, 216, 230, 249, 259, 262, 271, 287, 290, 297, 301, 324, 328, 361, 370, 387, 388, 414, 424, 430, 477, 481], "q = (1, 0, 1/2) ≡ (0, 1, 1/2)": [-88, -30, 51, 112, 113, 116, 125, 159, 161, 170, 191, 198, 212, 222, 229, 260, 271, 297, 300, 307, 312, 320, 329, 330, 337, 358, 362, 366, 395, 407, 415, 468, 509], "q = (1/2, 1/2, 1/2)": [-52, -38, 58, 67, 110, 133, 137, 162, 170, 176, 202, 207, 219, 228, 239, 250, 262, 285, 287, 300, 304, 312, 327, 335, 341, 368, 371, 379, 391, 391, 414, 494, 494], "q = (0, 0, 1/2)": [-50, -29, 38, 81, 87, 106, 163, 168, 189, 192, 198, 204, 233, 242, 255, 257, 262, 272, 281, 289, 292, 296, 323, 329, 335, 361, 364, 387, 396, 398, 421, 476, 498]}, "dispersion_cm-1": {"(ζ, 0, 0)": {"ζ = 0": [-117, 0, 0, 0, 94, 102, 159, 166, 166, 187, 199, 201, 218, 238, 251, 264, 272, 285, 286, 292, 306, 307, 309, 333, 345, 350, 356, 398, 420, 420, 428, 466, 501], "ζ = 1/2*": [-113, 38, 72, 84, 113, 127, 138, 153, 163, 172, 173, 211, 214, 237, 246, 253, 267, 273, 284, 297, 298, 304, 312, 341, 345, 361, 385, 392, 420, 423, 439, 459, 491], "ζ = 1": [-116, 27, 43, 64, 106, 116, 147, 157, 176, 182, 187, 195, 202, 222, 224, 232, 265, 280, 285, 294, 295, 305, 339, 344, 346, 346, 396, 403, 420, 422, 448, 449, 488]}, "(0, ζ, 0)": {"ζ = 0": [-117, 0, 0, 0, 94, 102, 132, 166, 166, 196, 199, 201, 218, 219, 251, 253, 272, 275, 290, 292, 307, 309, 313, 333, 350, 356, 368, 398, 420, 421, 428, 465, 498], "ζ = 1/2*": [-117, -18, 25, 92, 106, 109, 132, 149, 163, 183, 186, 199, 210, 235, 238, 250, 268, 269, 274, 296, 304, 304, 335, 336, 349, 363, 388, 393, 420, 421, 428, 466, 492], "ζ = 1": [-116, 27, 43, 64, 106, 116, 147, 157, 176, 182, 187, 195, 202, 222, 224, 232, 265, 280, 285, 294, 295, 305, 339, 344, 346, 346, 396, 403, 420, 422, 448, 449, 488]}, "(0, 0, ζ)": {"ζ = 0": [-45, 0, 0, 0, 94, 102, 161, 166, 169, 187, 199, 200, 201, 218, 251, 270, 272, 285, 292, 306, 307, 309, 312, 333, 338, 350, 356, 371, 398, 420, 428, 466, 511], "ζ = 1/4*": [11, 39, 54, 64, 104, 118, 136, 152, 161, 193, 196, 212, 217, 240, 249, 257, 267, 268, 286, 292, 300, 315, 322, 329, 338, 353, 365, 382, 387, 404, 425, 488, 497], "ζ = 1/2": [-50, -29, 38, 81, 87, 106, 163, 168, 189, 192, 198, 204, 233, 242, 255, 257, 262, 272, 281, 289, 292, 296, 323, 329, 335, 361, 364, 387, 396, 398, 421, 476, 498]}}, "density_of_states": {"bin_width_cm-1": 40, "percent_of_modes": [1, 5, 7, 8, 10, 9, 11, 13, 11, 9, 7, 2, 4], "percent_imaginary": 3.9}, "mean_frequency_cm-1": null, "zero_point_energy_meV_per_atom": null, "vibrational_entropy_J_per_K_mol_atoms": null, "isochoric_heat_capacity_J_per_K_mol_atoms": null}, "ground_state": {"method": "r²SCAN", "program": "our DFT code", "energy_above_hull_meV_per_atom": 64, "magnetic_order": "none"}, "notes_on_the_results": {"notes": ["There are imaginary modes at 9 of the 9 wavevectors that were calculated. The lowest calculated mode is 117i cm⁻¹ at Γ. It has 84% of its kinetic energy on Ca and 14% on F, and moves the atoms mostly along c. Ca moves furthest. So the crystal would distort at 0 K, unless zero-point motion prevents it. Heat can make such a structure stable, which harmonic phonons can't show.", "The sums over the modes don't count as values, since they need every mode to be real. With every imaginary mode, which is 3.9% of all, taken as a real one of the same size, the sums over the zone give a mean frequency of 258 cm⁻¹, a zero-point energy of 48.0 meV per atom, and at 298 K an entropy of 25.3 and a heat capacity of 21.5 J/(K·mol of atoms)."]}, "run_times": {"this_property": ["Our DFT code, r²SCAN single point, 23 runs (11 atoms, 128 k-points): 12 to 35 s each on 4 vCPUs (Intel Xeon), summing to 8.7 min.", "Our DFT code, r²SCAN single point, 102 runs: from 6 s (22 atoms, 64 k-points) to 54 s (44 atoms, 32 k-points) on 16 vCPUs, summing to 36 min.", "Our DFT code, r²SCAN DFPT permittivity and Born charges with their ground state (11 atoms, 80 k-points, further k-points of its own for the field's response): 10 s on 16 vCPUs (Intel Xeon).", "phonopy, phonon spectrum and thermal properties from given force constants (11 atoms): 11 s on 4 vCPUs (Intel Xeon).", "phonopy, phonon density of states from given force constants (11 atoms): 5 s on 4 vCPUs (Intel Xeon).", "phonopy, phonon dispersion from given force constants (11 atoms): 1 s on 4 vCPUs (Intel Xeon).", "Together these used 10 vCPU-hours."]}}